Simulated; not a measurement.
{"formula": "Mn2Al3Si", "space_group": "Fd-3m", "property": "altermagnetism and spin splitting", "method": {"name": "r²SCAN", "program": "dft", "known_error": "Its classing of a given order agreed with a second analysis for all 137 antiferromagnets in our tests, so it is as sure as the calculated order and structure."}, "notes": ["In the calculated order, spins are opposed in half of the Mn–Mn pairs at 2.74 Å and in 3/4 at 3.97 Å. The real crystal's pattern can be another.", "The remaining notes are on the crystal's structure and ground state.", "r²SCAN can give a metal moments that are too large, or that the real one lacks, and can choose the wrong order."], "caution": "The crystal's structure or ground state is in some doubt; see the notes after the results.", "values": {"is_altermagnet": false, "largest_spin_moment_within_a_sphere_μB": 2.5, "best_other_order_less_best_altermagnet_meV_per_magnetic_atom": -25}, "structure": {"origin_choice": 2, "cell": {"a": 10.984}, "sites": [["Mn", "32e", 0.2132, 0.2132, 0.2132], ["Al", "48f", 0.4281, 0.125, 0.125], ["Si", "16c", 0, 0, 0]], "relaxed_in": "r²SCAN", "starting_structure": "a guess, made by putting other elements into another crystal's structure, and relaxing or resizing it with learned potentials"}, "ground_state": {"method": "r²SCAN", "program": "dft", "energy_above_hull_meV_per_atom": 57, "magnetic_order": "antiferromagnetic"}, "notes_on_the_results": {"notes": ["It isn't an altermagnet, since a translation takes one spin's atoms to the other's, which makes the two spins' bands the same at every k-point. Of the orders that were searched, the best altermagnet lies 25 meV per Mn higher. That compares the best order of each sort on the structure and k-points of the search's rougher runs, and so leaves out what each gains by relaxing.", "The remaining notes are on the crystal's structure and ground state.", "In its magnetic order, a distortion strains the crystal by up to 0.8% and shifts atoms by up to 0.04 Å, which is averaged out in the structure that is given."]}}